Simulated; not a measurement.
{"formula": "NaCu2AcF8", "space_group": "I422", "property": "band gap", "method": {"name": "HSE06, without phonons or spin–orbit coupling, but for the values that name the coupling", "program": "dft", "known_error": "In our tests on 44 magnetic insulators of 3d metals, HSE06 missed the measured gap, mostly an edge of absorption, by 0.7 eV on average, and was usually too wide."}, "notes": ["Whether the gap is direct is judged in the zone of the magnetic cell, which is twice as large as the crystal's primitive cell and folds its bands.", "Excitations within a partly filled d shell can absorb light far below this gap.", "That is with the moments along c, and is only an estimate, since a magnet's band edges may be other states in the two methods.", "The remaining notes are on the crystal's structure and ground state.", "r²SCAN can choose the wrong magnetic order, or give one to a crystal that really has none."], "structure": {"cell": {"a": 5.593, "c": 10.676}, "sites": [["Na", "2a", 0, 0, 0], ["Cu", "4d", 0, 0.5, 0.25], ["Ac", "2b", 0, 0, 0.5], ["F", "16k", 0.1675, 0.325, 0.8733]], "relaxed_in": "r²SCAN", "starting_structure": "a guess, made by putting other elements into another crystal's structure, and relaxing or resizing it with learned potentials"}, "values": {"band_gap_eV": 5.5, "gap_type": "indirect", "least_direct_gap_eV": 5.58, "band_gap_with_spin_orbit_eV": 5.48, "sizes_of_the_largest_moments_within_atomic_spheres_μB": {"Cu": 0.81}}, "ground_state": {"method": "r²SCAN", "program": "dft", "energy_above_hull_meV_per_atom": 32, "band_gap_eV": 2.47, "band_gap_with_spin_orbit_eV": 2.45, "magnetic_order": "antiferromagnetic"}, "notes_on_the_results": {"notes": ["The gap with spin–orbit coupling is HSE06's, less the 0.02 eV that the coupling takes from the gap in r²SCAN on this structure."]}, "run_times": {"this_property": ["HSE06 single point with band energies (24 atoms, 18 k-points, bands at 1 k-point, spin-polarised): 63 s on 32 vCPUs (Intel Xeon)."]}}